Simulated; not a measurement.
{"property": "how strain changes a point defect's energies", "host": "zinc-blende BN", "formula": "BN", "defect": "O on a site of N paired with a vacancy of B", "symbol": "O_N–v_B", "method": "Plane-wave PAW DFT, in a supercell of 256 sites with one k-point away from Γ, Gaussian smearing of 0.01 eV and no symmetry, at 0 K and without vibrations, dispersion or spin–orbit coupling. Each charge starts from its own lowest site, structure and spin, which a search of many sites, rebonded shapes and random moves had found in r²SCAN and HSE06, without strain and with an older build. HSE06 relaxed the atoms to 0.005 eV/Å without strain, and to 0.01 at each strain of the series. DD-r²SCAN and r²SCAN each moved the atoms again, without strain. Each method has its own lattice and elastic constants, and its cutoff's middle is 510 eV in HSE06, 570 eV in DD-r²SCAN and 570 eV in r²SCAN. DD-r²SCAN is a dielectric-dependent global hybrid on r²SCAN, whose 22.4% of exact exchange is the inverse of r²SCAN's optical permittivity. G₀W₀ gives only the slope of the host's gap, on r²SCAN's orbitals and lattice and among 6×6×6 k-points. Each relaxed cell was searched for lower electronic states, with an open shell's net spin held. A strained one starts from the unstrained structure and magnetic order, so another form may come lower under strain. Dipoles come from the stress less the perfect supercell's, averaged over the defect's own symmetry. Charged formation energies have Kumagai and Oba's correction, with r²SCAN's static permittivity and its slope in the strain. Their dipoles take the band edge's own slope, in place of the program's estimated offset.", "known_error": "Against measurements, and as a share of their mean size, HSE06 missed the volumes of 12 dopants in Si, Ge, GaAs and diamond by 20% on average, the pressure shifts of 16 levels in Si, Ge, GaAs and InP by 19%, and the traceless dipoles of 6 defects in Si and diamond by 26%, with every clear sign right. Most of those levels' shifts are largely the band's own. No other host was checked, and so no oxide or nitride.", "definitions": "Strain and stress are positive in tension. The conventional cell's a lies along x and its b in the plane of x and y, and tensors are listed as xx, yy, zz, yz, xz and xy. The elastic dipole is minus the formation energy's slope in the strain, with the atoms' chemical potentials fixed. The relaxation volume is that energy's slope in the pressure, where 1 Å³ is 6.24 meV/GPa. It's the crystal's change of volume at a fixed number of sites. An atom's listed neighbours are only its nearest, and may leave out bonds that are over about a tenth longer. So these volumes and the series leave out the new site that a vacancy's atom may take elsewhere, which its formation volume and enthalpy would include. A charged defect's values depend on where its electrons go, and have the Fermi level tied to the valence band's top unless they name the conduction band. Where a strain splits either edge, dipoles and slopes take its mean, while the series takes the highest valence state and the lowest conduction one. Under biaxial strain the crystal is a film on the named plane with a free face, and under uniaxial stress a bar along the named direction with free sides, both by linear elasticity. Slopes are for the printed orientation under each equivalent plane or direction. The series takes at each sign the one that lowers the energy most, as if the defect could turn. Each charge is oriented and turned by itself, so the difference of two charges' printed slopes needn't be a level's.", "notes": ["By the search it can also take the charge +1, at which it wasn't strained.", "At a biaxial strain of -2% in HSE06, the charge -1 may have changed its form, as its spin moved."], "host_crystal": {"space_group": "F-43m", "a_b_c_Å": {"HSE06": [3.596, 3.596, 3.596], "DD-r²SCAN": [3.592, 3.592, 3.592], "r²SCAN": [3.61, 3.61, 3.61]}, "volume_per_atom_Å3": {"HSE06": 5.81, "DD-r²SCAN": 5.79, "r²SCAN": 5.88}, "bulk_modulus_GPa": {"HSE06": 404, "DD-r²SCAN": 411, "r²SCAN": 390}, "elastic_constants_in_HSE06_GPa": {"C11": 841, "C12": 186, "C44": 482}, "band_gap_eV": {"HSE06": 5.8, "DD-r²SCAN": 6.7, "r²SCAN": 5.0}, "gap_under_pressure_meV_per_GPa": {"HSE06": 3.3, "DD-r²SCAN": 3.8, "r²SCAN": 3.3, "G₀W₀": 5.0}, "dipole_to_add_per_unit_charge_for_the_conduction_band_in_HSE06_eV": [1.3, 1.3, 1.3, 0.0, 0.0, 0.0]}, "states": [{"charge": 0, "net_spin_μB": 2, "structure_in_HSE06": {"point_group_within_0.04_Å": "3m", "in_words": "One O has 3 B at 1.52 Å, and lies 0.16 Å from a site of N, which in the perfect crystal has 4 neighbours at a mean 1.56 Å. A site of B, which in the perfect crystal has 4 neighbours at a mean 1.56 Å, is empty, with 3 N at 1.68 Å and 1 O at 1.71 Å from its middle. The largest moments, in μB, are 0.47 on N, 0.47 on N and 0.47 on N.", "nearest_atoms_Å": ["O 0.49 -0.49 0.49", "B -0.48 -1.32 1.32", "B 1.32 0.48 1.32", "B 1.32 -1.32 -0.48", "N -1.47 -0.46 -1.47", "N 0.46 1.47 -1.47", "N -1.47 1.47 0.46"]}, "Bader_charges_and_volumes_in_HSE06": "O -1.61 e and 9.8 Å³; the perfect host's B +2.24 e and 1.5 Å³; the perfect host's N -2.24 e and 10.1 Å³", "elastic_dipole_eV": {"HSE06": [1.7, 1.7, 1.7, -2.9, 2.9, -2.9], "DD-r²SCAN": [1.4, 1.4, 1.4, -3.0, 3.0, -3.0], "r²SCAN": [1.6, 1.6, 1.6, -2.5, 2.5, -2.5]}, "relaxation_volume_Å3": {"HSE06": 0.7, "DD-r²SCAN": 0.6, "r²SCAN": 0.7}, "slopes_of_the_formation_energy": {"meV_per_%_of_biaxial_strain": {"(0 0 1), (0 1 0), (1 0 0)": {"HSE06": -26, "DD-r²SCAN": -22, "r²SCAN": -25}}, "meV_per_%_of_strain_under_uniaxial_stress": {"[1 1 0], [1 0 -1], [0 1 1]": {"HSE06": 16, "DD-r²SCAN": 19, "r²SCAN": 13}, "[1 -1 0], [0 1 -1], [1 0 1]": {"HSE06": -42, "DD-r²SCAN": -41, "r²SCAN": -38}}}}, {"charge": -1, "net_spin_μB": 1, "structure_in_HSE06": {"point_group_within_0.04_Å": "m", "in_words": "One O has 3 B at 1.51 to 1.52 Å, and lies 0.16 Å from a site of N, which in the perfect crystal has 4 neighbours at a mean 1.56 Å. A site of B, which in the perfect crystal has 4 neighbours at a mean 1.56 Å, is empty, with 3 N at 1.67 to 1.70 Å and 1 O at 1.72 Å from its middle. The largest moments, in μB, are 0.55 on N.", "nearest_atoms_Å": ["O 0.50 0.50 -0.50", "B -0.48 1.30 -1.32", "B 1.32 1.30 0.48", "B 1.31 -0.49 -1.31", "N -1.48 -1.44 -0.46", "N 0.46 -1.44 1.48", "N -1.48 0.47 1.48"]}, "Bader_charges_and_volumes_in_HSE06": "O -1.61 e and 9.8 Å³", "elastic_dipole_eV": {"HSE06": [3.9, 0.6, 3.9, -2.8, 1.9, 2.8], "DD-r²SCAN": [3.9, 0.9, 3.9, -2.8, 2.2, 2.8], "r²SCAN": [3.7, 0.2, 3.7, -2.5, 1.8, 2.5]}, "relaxation_volume_Å3": {"HSE06": 1.1, "DD-r²SCAN": 1.1, "r²SCAN": 1.0}, "relaxation_volume_with_the_Fermi_level_at_the_conduction_band_Å3": {"HSE06": 0.6, "DD-r²SCAN": 0.5, "r²SCAN": 0.5}, "slopes_of_the_formation_energy": {"meV_per_%_of_biaxial_strain": {"(0 0 1), (1 0 0)": {"HSE06": -28, "DD-r²SCAN": -32, "r²SCAN": -23}, "(0 1 0)": {"HSE06": -75, "DD-r²SCAN": -74, "r²SCAN": -74}}, "meV_per_%_of_strain_under_uniaxial_stress": {"[1 1 0], [0 1 -1]": {"HSE06": -42, "DD-r²SCAN": -44, "r²SCAN": -37}, "[1 -1 0], [0 1 1]": {"HSE06": 14, "DD-r²SCAN": 12, "r²SCAN": 13}, "[1 0 -1]": {"HSE06": -19, "DD-r²SCAN": -15, "r²SCAN": -19}, "[1 0 1]": {"HSE06": -57, "DD-r²SCAN": -59, "r²SCAN": -55}}}}, {"charge": -2, "net_spin_μB": 0, "structure_in_HSE06": {"point_group_within_0.04_Å": "3m", "in_words": "One O has 3 B at 1.51 Å, and lies 0.17 Å from a site of N, which in the perfect crystal has 4 neighbours at a mean 1.56 Å. A site of B, which in the perfect crystal has 4 neighbours at a mean 1.56 Å, is empty, with 3 N at 1.68 Å and 1 O at 1.73 Å from its middle.", "nearest_atoms_Å": ["O 0.50 0.50 -0.50", "B -0.49 1.30 -1.30", "B 1.30 1.30 0.49", "B 1.30 -0.49 -1.30", "N -1.47 -1.47 -0.48", "N 0.48 -1.47 1.47", "N -1.47 0.48 1.47"]}, "Bader_charges_and_volumes_in_HSE06": "O -1.61 e and 9.7 Å³", "elastic_dipole_eV": {"HSE06": [5.2, 5.2, 5.2, 0.5, 0.5, -0.5], "DD-r²SCAN": [5.2, 5.2, 5.2, 0.6, 0.6, -0.6], "r²SCAN": [4.9, 4.9, 4.9, 0.6, 0.6, -0.6]}, "relaxation_volume_Å3": {"HSE06": 2.0, "DD-r²SCAN": 2.0, "r²SCAN": 2.0}, "relaxation_volume_with_the_Fermi_level_at_the_conduction_band_Å3": {"HSE06": 1.0, "DD-r²SCAN": 0.8, "r²SCAN": 0.9}, "slopes_of_the_formation_energy": {"meV_per_%_of_biaxial_strain": {"(0 0 1), (0 1 0), (1 0 0)": {"HSE06": -80, "DD-r²SCAN": -81, "r²SCAN": -77}}, "meV_per_%_of_strain_under_uniaxial_stress": {"[1 1 0], [1 0 -1], [0 1 -1]": {"HSE06": -35, "DD-r²SCAN": -35, "r²SCAN": -32}, "[1 -1 0], [0 1 1], [1 0 1]": {"HSE06": -46, "DD-r²SCAN": -47, "r²SCAN": -45}}}}], "levels": [{"transition": "(0/-1)", "above_the_valence_band_eV": {"HSE06": 2.25, "DD-r²SCAN": 2.62, "r²SCAN": 1.71}, "growth_of_its_distance_from_the_valence_band_meV_per_GPa": {"HSE06": 3, "DD-r²SCAN": 4, "r²SCAN": 2}, "growth_of_its_distance_from_the_conduction_band_meV_per_GPa": {"HSE06": 0, "DD-r²SCAN": 0, "r²SCAN": 1}}, {"transition": "(-1/-2)", "above_the_valence_band_eV": {"HSE06": 2.86, "DD-r²SCAN": 3.26, "r²SCAN": 2.38}, "growth_of_its_distance_from_the_valence_band_meV_per_GPa": {"HSE06": 6, "DD-r²SCAN": 6, "r²SCAN": 6}, "growth_of_its_distance_from_the_conduction_band_meV_per_GPa": {"HSE06": -2, "DD-r²SCAN": -2, "r²SCAN": -3}}], "agreement_of_the_methods": "Each of the defect's volumes and slopes has 3 methods. Of the 16 that aren't close to zero, they agree on every sign, and their range is a median 9% of the largest size. They agree on the order of the charges' volumes.", "series_in_HSE06": {"hydrostatic_pressure": {"volume_change_%": [-1.5, 0.0, 1.5], "pressure_GPa": [6.24, 0.0, -5.89], "band_gap_eV": [5.824, 5.805, 5.784], "charge_0": {"change_in_formation_energy_meV": [20, 0, -30], "mean_distance_from_O_to_its_3_nearest_B_Å": [1.514, 1.52, 1.527], "mean_distance_from_an_empty_site_of_B_to_its_neighbours_Å": [1.669, 1.686, 1.704]}, "charge_-1": {"change_in_formation_energy_meV": [37, 0, -48], "mean_distance_from_O_to_its_3_nearest_B_Å": [1.507, 1.514, 1.521], "mean_distance_from_an_empty_site_of_B_to_its_neighbours_Å": [1.671, 1.688, 1.705]}, "charge_-2": {"change_in_formation_energy_meV": [73, 0, -85], "mean_distance_from_O_to_its_3_nearest_B_Å": [1.501, 1.508, 1.515], "mean_distance_from_an_empty_site_of_B_to_its_neighbours_Å": [1.677, 1.693, 1.709]}, "(0/-1)_above_the_valence_band_eV": [2.266, 2.249, 2.231], "(-1/-2)_above_the_valence_band_eV": [2.901, 2.865, 2.827]}, "biaxial_strain_on_(0 0 1)_unless_another_is_named": {"strain_%": [-2.0, -1.0, 0.0, 1.0, 2.0], "stress_GPa": [-20.32, -9.8, 0.0, 9.12, 17.6], "volume_change_per_unit_strain": 1.56, "band_gap_eV": [5.566, 5.687, 5.805, 5.522, 5.257], "rise_of_the_valence_top_beyond_its_mean_slope_meV": [110, 52, 0, 95, 186], "what_spin–orbit_coupling_would_add_to_that_rise_meV": [-1, -1, 0, -8, -7], "charge_0": {"change_in_formation_energy_meV": [-13, 10, 0, -41, -109], "mean_distance_from_O_to_its_3_nearest_B_Å": [1.507, 1.513, 1.52, 1.527, 1.535], "mean_distance_from_an_empty_site_of_B_to_its_neighbours_Å": [1.651, 1.669, 1.686, 1.704, 1.722]}, "charge_-1": {"plane": ["(0 0 1)", "(0 0 1)", null, "(0 1 0)", "(0 1 0)"], "change_in_formation_energy_meV": [-153, -47, 0, -182, -381], "mean_distance_from_O_to_its_3_nearest_B_Å": [1.499, 1.506, 1.514, 1.521, 1.528], "mean_distance_from_an_empty_site_of_B_to_its_neighbours_Å": [1.65, 1.669, 1.688, 1.704, 1.722]}, "charge_-2": {"change_in_formation_energy_meV": [-110, -36, 0, -285, -584], "mean_distance_from_O_to_its_3_nearest_B_Å": [1.494, 1.501, 1.508, 1.515, 1.523], "mean_distance_from_an_empty_site_of_B_to_its_neighbours_Å": [1.66, 1.676, 1.693, 1.71, 1.727]}, "(0/-1)_above_the_valence_band_eV": [2.109, 2.191, 2.249, 2.107, 1.977], "(-1/-2)_above_the_valence_band_eV": [2.908, 2.876, 2.865, 2.762, 2.661]}, "uniaxial_stress_along_[1 1 0]_unless_another_is_named": {"strain_%": [-1.0, 0.0, 1.0], "stress_GPa": [-9.84, 0.0, 9.25], "volume_change_per_unit_strain": 0.79, "band_gap_eV": [5.718, 5.805, 5.655], "rise_of_the_valence_top_beyond_its_mean_slope_meV": [53, 0, 47], "what_spin–orbit_coupling_would_add_to_that_rise_meV": [-7, 0, -7], "charge_0": {"direction": ["[1 1 0]", null, "[1 -1 0]"], "change_in_formation_energy_meV": [-25, 0, -47], "mean_distance_from_O_to_its_3_nearest_B_Å": [1.515, 1.52, 1.522], "mean_distance_from_an_empty_site_of_B_to_its_neighbours_Å": [1.677, 1.686, 1.695]}, "charge_-1": {"direction": ["[1 -1 0]", null, "[1 0 1]"], "change_in_formation_energy_meV": [-88, 0, -110], "mean_distance_from_O_to_its_3_nearest_B_Å": [1.508, 1.514, 1.519], "mean_distance_from_an_empty_site_of_B_to_its_neighbours_Å": [1.677, 1.688, 1.696]}, "charge_-2": {"direction": ["[1 1 0]", null, "[1 -1 0]"], "change_in_formation_energy_meV": [-78, 0, -148], "mean_distance_from_O_to_its_3_nearest_B_Å": [1.506, 1.508, 1.514], "mean_distance_from_an_empty_site_of_B_to_its_neighbours_Å": [1.684, 1.693, 1.701]}, "(0/-1)_above_the_valence_band_eV": [2.186, 2.249, 2.186], "(-1/-2)_above_the_valence_band_eV": [2.875, 2.865, 2.826]}}, "run_times": ["HSE06 relaxation and search for lower states of the perfect supercell, in the DFT code (256 atoms): 29 s on one H200.", "HSE06 relaxation and search for lower states, in the DFT code, 3 runs (255 atoms): 26 to 33 s each on one H200.", "HSE06 relaxations and searches for lower states under strain of the perfect supercell, in the DFT code, 2 runs (256 atoms): 44 to 54 s each on one H100.", "HSE06 relaxations and searches for lower states under strain of the perfect supercell, in the DFT code, 4 runs (256 atoms): 42 to 103 s each on one H200.", "HSE06 relaxations and searches for lower states under strain, in the DFT code, 2 runs (255 atoms): 156 to 160 s each on one H200.", "HSE06 relaxations and searches for lower states under strain, in the DFT code (255 atoms): 205 s on one H100.", "DD-r²SCAN relaxation and search for lower states of the perfect supercell, in the DFT code (256 atoms): 29 s on one H200.", "DD-r²SCAN relaxation and search for lower states, in the DFT code, 3 runs (255 atoms): 35 to 39 s each on one H200.", "r²SCAN relaxation and search for lower states of the perfect supercell, in the DFT code (256 atoms): 100 s on 8 vCPUs (AMD EPYC).", "r²SCAN relaxation and search for lower states, in the DFT code, 3 runs (255 atoms): 164 to 477 s each on 8 vCPUs (Intel Xeon)."]}